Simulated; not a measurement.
{"reaction": "HfF4 + CH3SH → Hf(CH3S)F3 + HF", "what": "Protolysis in the gas: the CH3S of CH3SH takes the place of F on Hf, and that leaves with its H.", "about": "One reaction of two uncharged molecules in the gas. The first is a precursor for atomic layer or chemical vapour deposition, a fragment of one or the product of its earlier exchanges, and the other a co-reactant, etchant, by-product or radical that it may meet. Such reactions run where doses overlap, and are only analogues of those on a surface. The reaction was listed by rule, so the same pair may react faster in another way, and its molecules may never have been made. Each is taken as a monomer, though some, such as BH3 and many of Al's, dimerise. Formulas show which atoms are joined, and no multiple bonds.", "method": {"program": "PySCF 2.15.1, in Gaussian basis sets with density fitting. Elements beyond Kr have scalar-relativistic core potentials, and lighter ones no relativity.", "search": "The learned potential OrbMol-v2 searched each molecule's shapes, conformers and spins. It sought the path from random guesses with the bonds half made, and by drawing the free molecules together, and followed each saddle down on both sides. Isomers of one complex are taken to interconvert freely.", "structures": "The lowest few forms of each molecule and the lowest path's saddles were relaxed in ωB97X-D3(BJ), in def2-TZVP with def2-SVP on C and H. So were that path's intermediates, and the reactants' complex and the deepest one where the potential binds them by over 34 kJ/mol, in one whole spin. That functional also gave the harmonic vibrations (by finite differences), the dipoles, the Mayer bond orders and the Hirshfeld charges, whose free atoms are spherical, spin-restricted Hartree–Fock ones.", "energies": "Single points on those structures in def2-TZVPD, with no counterpoise correction. ωB97M-V is the main method, and each molecule has the spin that is lowest in it. Open shells are unrestricted, and so is a singlet saddle, pair's complex or molecule with a partly filled d shell, where ωB97X-D3(BJ) finds that lower. Those states were tested for stability only in that functional, from which the others start. The d⁰ molecules of Cr, Ru and Os were tested too, unless a doubt says otherwise, but are taken as open shells only where all four functionals prefer that by 8 kJ/mol or more, since exact exchange favours it. Other singlet molecules are restricted and untested. r²SCAN has no exact exchange, and usually puts barriers too low. Spin–orbit coupling is left out, but for the levels of free O, OH and halogen atoms, which are from separate first-order PBE0 runs in our DFT code.", "CCSD(T)": "On restricted Hartree–Fock orbitals with a frozen core, in def2-TZVPP, plus MP2's change on going to def2-QZVPP. It isn't extrapolated to a complete basis. Transition metals' outer s and p shells, and the d shells of Ga to Br and In to I, are correlated in these valence bases with no counterpoise correction, which overbinds their saddles and complexes (by up to 26 kJ/mol, or 39%, in a few tests in MP2).", "thermal_terms": "Ideal gases at 1 bar, of rigid rotors with unscaled harmonic vibrations, each in one conformer. The entropy of modes under about 100 cm⁻¹ is damped by Grimme's formula. All the methods share these terms.", "rates": "Transition-state theory from the free reactants over each saddle, with Eckart's tunnelling. That is in series with their meeting, as hard spheres 5 Å across, and with the products' parting, by detailed balance with such a meeting (or for a single product, with its falling apart at kT/h). They're forward rates, in the limit of high pressure, with any complex in a steady state. An error of 10 kJ/mol changes one eightfold at 300 °C. The shared entropies' error can be tenfold too, and isn't in the spread."}, "known_errors": ["Against measurements on small molecules, ωB97M-V missed three of our five marks. Its reaction enthalpies are off by 7 kJ/mol on average (8%) in 27 cases with no transition metal, which passed, and by 20 (24%) in 14 with one, which missed. Its 16 rates of abstraction are off threefold on average, which passed. Its 12 other rates are off twentyfold, and their changes between like cases by 106%, which missed. The worst are its only two of transition metals: Ti(NMe2)4 with NH3 is ten million times too slow, for no known reason, and Fe(CO)4 with H2, which changes spin, 20,000 times too fast. Its 20 activation energies are off by 7 kJ/mol (42%), which missed. In that order CCSD(T), which lacks that Ti case, is off by 6%, 16%, elevenfold, eightfold and 21%. Four more cases have no calculated rate. Nearly all the rates are of silanes and germanes, and none is of Mo, W, Ru, Rh or Ir, nor of an exchange between centres, a silylation, an addition to an oxo or a transfer of O.", "In 47 random cases with a rate, most of them small, a separate search from other random starts gave one over ten times higher in 1 (2%), by 300,000 times, and over ten times lower in 2.", "DFT refines only the potential's lowest saddle for a stage, unless that fails. "], "molecules": {"HfF4": {"spin": "singlet", "reacting_bonds": ["Hf–F 1.90 Å, order 0.98"], "charges_e": ["Hf +1.07"], "dipole_D": 0.01, "symmetry_number": 12}, "CH3SH": {"spin": "singlet", "reacting_bonds": ["H–S 1.34 Å, order 0.98"], "dipole_D": 1.59, "symmetry_number": 1}, "Hf(CH3S)F3": {"spin": "singlet", "reacting_bonds": ["Hf–S 2.40 Å, order 1.11"], "charges_e": ["Hf +0.87"], "dipole_D": 1.84, "symmetry_number": 1}, "HF": {"spin": "singlet", "reacting_bonds": ["H–F 0.93 Å, order 0.97"], "dipole_D": 1.9, "symmetry_number": 1}}, "reaction_enthalpy_at_298_K_kJ_mol": {"ωB97M-V": 96.7, "PW6B95-D3(BJ)": 91.5, "PBE0-D3(BJ)": 88.5, "r²SCAN-D4": 96.0, "CCSD(T)": 91.0, "range": "8.2 kJ/mol, 9% of their mean size", "signs": "agree"}, "of_which_zero_point_kJ_mol": 0.3, "reaction_entropy_at_298_K_J_mol_K": -4.0, "ωB97M-V_reaction_free_energy_at_1_bar_kJ_mol": {"100 °C": 98.7, "200 °C": 99.6, "300 °C": 100.4, "400 °C": 101.2}, "paths": [{"whole_spin": "singlet", "tries": 64, "path": "The lowest found. A lower one may exist.", "stages": [{"no_barrier": "On the potential the free products can fall together into the reactants' complex with no barrier. ωB97X-D3(BJ) single points at 20 places on that approach, from +1 to -162 kJ/mol over those molecules in their lowest spins, show none over 4 kJ/mol, though one between two of them wouldn't show, and that functional and basis tend to bind more than ωB97M-V does."}], "lowest_complexes_found": [{"what": "the reactants' complex", "enthalpy_over_the_free_reactants_at_298_K_kJ_mol": {"ωB97M-V": -59.0, "PW6B95-D3(BJ)": -57.6, "PBE0-D3(BJ)": -57.9, "r²SCAN-D4": -60.2, "range": "2.6 kJ/mol, 4% of their mean size", "signs": "agree"}, "entropy_at_298_K_J_mol_K": -137.2, "parting": ["Hf–F 1.92 Å, order 0.92", "H–S 1.34 Å, order 0.95"], "forming": ["Hf–S 2.80 Å, order 0.37", "H–F 3.05 Å, order 0.00"], "charge_on_the_first_reactants_atoms_e": -0.27}]}], "rates": {"no_saddle": "The methods enter only by the reaction's free energy, so their agreement says nothing of the rate's error.", "°C": [100, 200, 300, 400], "log10_rate_constant_cm3_per_molecule_and_s": {"ωB97M-V": [-23.1, -20.2, -18.3, -17.0], "PW6B95-D3(BJ)": [-22.4, -19.7, -17.9, -16.6], "PBE0-D3(BJ)": [-22.0, -19.3, -17.6, -16.4], "r²SCAN-D4": [-23.0, -20.2, -18.3, -17.0], "CCSD(T)": [-22.3, -19.6, -17.8, -16.6], "range": [1.1, 0.9, 0.7, 0.6]}, "ωB97M-V_log10_chance_per_collision": [-13.6, -10.8, -9.0, -7.7], "ωB97M-V_limited_at_300_°C_by": "the products' parting, so this is only a ceiling, and the need to line up can make the real rate far lower"}, "run_times": ["search over shapes, conformers and spins, with the learned potential OrbMol-v2, 4 runs (2 to 9 atoms): 12 to 24 s each on 4 vCPUs (AMD EPYC, Intel Xeon).", "ωB97X-D3(BJ) relaxations and vibrations, and single points in four functionals, in PySCF, 2 runs (5 to 9 atoms): 80 to 396 s each on 8 vCPUs (AMD EPYC, Intel Xeon).", "ωB97X-D3(BJ) relaxations and vibrations, and single points in four functionals, in PySCF, 2 runs (2 to 6 atoms): 10 to 39 s each on 4 vCPUs (AMD EPYC).", "search for a reaction's path, with the learned potential OrbMol-v2 (11 atoms): 271 s on 16 vCPUs (AMD EPYC).", "ωB97X-D3(BJ) single points along a path, in PySCF (11 atoms): 148 s on 8 vCPUs (AMD EPYC).", "ωB97X-D3(BJ) relaxation of a complex, its vibrations, and single points in four functionals, in PySCF (11 atoms): 538 s on 8 vCPUs (AMD EPYC).", "CCSD(T) in a triple-zeta basis, and MP2 in that and a quadruple-zeta one, in PySCF (5 atoms): 209 s on 8 vCPUs (AMD EPYC).", "CCSD(T) in a triple-zeta basis, and MP2 in that and a quadruple-zeta one, in PySCF, 2 runs (2 to 6 atoms): 4 to 28 s each on 4 vCPUs (AMD EPYC).", "CCSD(T) in a triple-zeta basis, and MP2 in that and a quadruple-zeta one, in PySCF (9 atoms): 1,324 s on 16 vCPUs (AMD EPYC)."]}